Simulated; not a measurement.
{"subject": "a clean grain boundary", "material": "TiN (rock salt)", "boundary": "Σ3 (77-5)/(-1 -1 11)[1-10] asymmetric tilt boundary", "method": "Plane-wave PAW DFT in our DFT code, at 0 K, without vibrations or spin–orbit coupling. The cell is a periodic bicrystal of 140 atoms, with two equivalent boundaries about 14 Å apart. r²SCAN relaxed its atoms (to 0.01 eV/Å, from a shaken start in place of the program's test for saddles) and its third vector, with the other two held at r²SCAN's bulk lattice. The boundary's energy is the bicrystal's excess over the perfect crystal, on the same k-points in the plane. The work of separation is the energy to part one boundary into two faces in 2 times its repeat, so it has no plastic work and no larger reconstruction. The faces are as the cut leaves them, and may keep part of the boundary. They may also be rough, or rebuild within that repeat as they relax. r²SCAN relaxed the faces on a coarser mesh, and their energy is on one as fine as the bicrystal's. The values in PBEsol and RPBE are single points on r²SCAN's structures, scaled evenly to each method's own bulk volume. The bicrystal's mesh has 72 k-points, a Gaussian smearing of 0.15 eV is extrapolated to none, and the smooth cutoff's middle is 510 eV in r²SCAN, 480 eV in PBEsol and 480 eV in RPBE. The search for lower electronic states was on for these energies.", "search": "Potentials only proposed the structures. 2,136 trials, many with annealing, varied the grains' slide and the boundary's number of atoms, in one coincidence cell alone, at the crystal's own composition. Most ran on the learned potential NEP89, and the learned potential PET-MAD ranked the best. The first two searches, which were independent, ended on the same energy. r²SCAN relaxed 3 candidates, and this is the lowest that ended soundly, or the simplest within 0.003 J/m² plus 0.7% of it. The cut is the weakest that the potential found in 802 trials, in the boundary's own repeat and a larger one. It tried flat and wavy cuts, and others from annealing which side each atom goes to, on a fitted count of broken bonds.", "lab_check": "Our energies of conducting compounds' boundaries have no lab check, as we found no usable measurement.", "our_tests": "These are of samples from all our crystals. Of 62 boundaries searched again, about three times as long and from other seeds, 4 fell by 3 to 5% in energy and no other by over 1%. In 30, grains 1.7 times as thick changed the energy by 1.3% on average (at most 6.5%), and the excess volume by 0.03 Å (10% of its mean). Relaxing 13 again, with no symmetry and the program's own tolerances and test for saddles, left 12 within 0.5%, while one grain of the other transformed. On six, VASP's r²SCAN was within 3% of our DFT code's in the work of separation, and in the energy within 4%, or 0.003 J/m² for a twin of 0.02.", "doubts": ["Its work of separation is an upper bound, as a larger repeat or a further search may find a weaker cut."], "geometry": {"disorientation_deg": 60, "lower_grain's_directions": {"x": "[1-10]", "y": "[-5 -5 -14]"}, "r²SCAN_lattice_constants_A": [4.232, 4.232, 4.232], "in_series": ["the misorientation of the (111) twin, on other planes through [1-10], at 62.1° (the plane's inclination to (111))"]}, "boundary_energy_J_m2": {"r²SCAN": 2.471, "PBEsol": 2.634, "RPBE": 2.064}, "work_of_separation_J_m2": {"r²SCAN": 2.5, "PBEsol": 2.57, "RPBE": 1.83}, "agreement": "The methods agree on the sign of the boundary's energy, and span 23% of r²SCAN's value. The methods agree on the sign of the work of separation, and span 30% of r²SCAN's value.", "r²SCAN_plain_faces": {"about": "r²SCAN relaxed the perfect crystal's slab, 14 Å thick or more and in its smallest repeat, at the flat cut on this plane that the potential found weakest. Where the grains' planes differ, it's the mean of their two slabs. The work to those faces is the work of that cleaving less the boundary's energy.", "work_of_cleaving_the_perfect_crystal_J_m2": 5.13, "work_of_separation_to_those_faces_J_m2": 2.66}, "r²SCAN_form": {"about": "A bond joins unlike atoms within 2.64 Å, so any between like atoms go uncounted. An atom is disturbed if its nearest shells, of twelve or more atoms, lie, as a root mean square, over a tenth of the shortest bond from their places in either grain. A hole's radius is the distance from its middle to the nearest nucleus. Counts are for one boundary.", "excess_volume_A3_per_A2": 0.62, "repeat_in_coincidence_cells": 1, "repeat's_area_A2": 49.7, "the_boundary's_plane_is": "no mirror or glide plane", "disturbed_atoms_per_nm2": 58.4, "net_bonds_missing_per_nm2": 24.2, "bonds_cut_in_separation_per_nm2": 16.1, "shortest_distances_A": {"bicrystal": {"N–N": 2.63, "N–Ti": 1.95, "Ti–Ti": 2.8}, "bulk": {"N–N": 2.99, "N–Ti": 2.12, "Ti–Ti": 2.99}}, "roomiest_hole's_radius_A": {"bicrystal": 2.0, "bulk": 1.83}}, "r²SCAN_sites": {"about": "The 12 most disturbed of the boundary's unlike sites, and then the bulk's.", "columns": ["element", "height_over_the_boundary_A", "in_each_repeat", "bonds", "shortest_bond_A", "mean_bond_A", "voronoi_volume_A3", "bader_charge_e"], "rows": [["Ti", -0.58, 1, 4, 1.95, 2.04, 12.4, 1.6], ["N", 0.5, 1, 4, 1.95, 1.99, 11.3, -1.6], ["N", -0.3, 1, 5, 2.05, 2.1, 11.0, -1.75], ["Ti", -0.21, 1, 4, 1.99, 2.05, 12.3, 1.45], ["Ti", 1.18, 1, 4, 1.96, 2.06, 12.4, 1.62], ["Ti", -1.35, 1, 5, 2.0, 2.09, 10.7, 1.61], ["Ti", 0.88, 1, 5, 2.1, 2.13, 11.3, 1.54], ["N", 0.7, 1, 6, 2.09, 2.13, 9.6, -1.84], ["N", -0.77, 1, 4, 1.96, 2.0, 11.3, -1.59], ["Ti", 0.64, 1, 5, 1.99, 2.04, 10.6, 1.94], ["N", -1.12, 1, 4, 1.99, 2.02, 12.1, -1.61], ["N", -2.28, 1, 4, 2.0, 2.02, 12.1, -1.62], ["Ti", "bulk", null, 6, 2.12, 2.12, 9.5, 1.83], ["N", "bulk", null, 6, 2.12, 2.12, 9.5, -1.83]]}, "r²SCAN_other_forms": [{"repeat_in_coincidence_cells": 1, "boundary_energy_J_m2": 2.534, "excess_volume_A3_per_A2": 0.67}, {"repeat_in_coincidence_cells": 1, "boundary_energy_J_m2": 2.556, "excess_volume_A3_per_A2": 0.63}], "r²SCAN_structure": {"about": "The relaxed bicrystal, in Cartesian Å. One boundary lies at z = 13.98, and the other at about 0.", "cell": [[2.993, 0.0, 0.0], [-1.496, 16.595, 0.0], [-1.496, 3.506, 27.958]], "atoms": ["Ti 0.00 12.99 0.30", "N 1.50 3.41 0.39", "Ti 1.50 10.27 0.67", "N 0.00 0.86 0.85", "N 0.00 14.77 1.20", "Ti 1.50 5.35 1.44", "N 1.50 12.29 1.53", "Ti 0.00 2.73 1.61", "Ti 0.00 16.64 1.92", "N 0.00 9.77 1.93", "N 1.50 7.12 2.37", "Ti 1.50 14.17 2.45", "N 0.00 4.62 2.67", "Ti 0.00 11.64 2.84", "N 1.50 2.03 3.00", "Ti 1.50 8.97 3.16", "N -1.50 16.07 3.37", "Ti 0.00 6.51 3.60", "N 0.00 13.50 3.83", "Ti 1.50 3.93 3.97", "N 1.50 10.94 4.18", "Ti 0.00 1.35 4.32", "N 0.00 8.37 4.55", "Ti 0.00 15.39 4.74", "N 1.50 5.80 4.96", "Ti 1.50 12.82 5.17", "N 0.00 3.23 5.30", "Ti 0.00 10.24 5.51", "N 0.00 17.27 5.67", "Ti 1.50 7.68 5.89", "N -1.50 14.72 6.08", "Ti 0.00 5.11 6.29", "N 0.00 12.14 6.46", "Ti 1.50 2.54 6.64", "N 1.50 9.58 6.84", "Ti -1.50 16.59 7.03", "N 0.00 7.02 7.23", "Ti 0.00 14.05 7.42", "N 1.50 4.45 7.60", "Ti 1.50 11.48 7.77", "N 0.00 1.88 7.98", "Ti 0.00 8.91 8.18", "N 0.00 15.92 8.39", "Ti 1.50 6.35 8.56", "N -1.50 13.36 8.76", "Ti 0.00 3.77 8.89", "N 0.00 10.80 9.10", "Ti 1.50 1.21 9.33", "N 1.50 8.22 9.52", "Ti -1.50 15.25 9.74", "N 0.00 5.66 9.88", "Ti 0.00 12.66 10.10", "N 1.50 3.09 10.23", "Ti 1.50 10.09 10.46", "N -1.50 17.12 10.69", "Ti 0.00 7.63 10.91", "N 0.00 14.56 11.06", "Ti 1.50 4.95 11.22", "N -1.50 11.97 11.40", "Ti 0.00 2.42 11.61", "N 0.00 9.48 11.70", "N 1.50 6.82 12.14", "Ti 0.00 16.55 12.14", "Ti -1.50 13.87 12.46", "N 0.00 4.31 12.53", "Ti 0.00 11.25 12.62", "N 1.50 1.83 12.86", "N -1.50 15.74 13.21", "Ti 0.00 6.33 13.40", "N 0.00 13.18 13.67", "Ti 1.50 3.61 13.77", "N 0.00 7.94 14.48", "Ti 1.50 9.24 14.62", "N 0.00 10.75 14.68", "Ti -1.50 12.31 14.86", "Ti -1.50 15.53 15.16", "N 0.00 16.84 15.53", "Ti -1.50 18.27 15.76", "N 1.50 3.20 15.81", "Ti 0.00 4.69 16.16", "N 1.50 6.11 16.33", "Ti 0.00 7.51 16.48", "N -1.50 9.09 16.61", "Ti 0.00 10.62 16.76", "N -1.50 12.09 16.95", "Ti 0.00 13.58 17.19", "N -1.50 15.05 17.33", "Ti 0.00 16.47 17.58", "N -1.50 18.02 17.74", "Ti 1.50 2.92 17.95", "N 0.00 4.38 18.18", "Ti 1.50 5.86 18.41", "N 0.00 7.35 18.58", "Ti -1.50 8.84 18.73", "N 0.00 10.32 18.89", "Ti -1.50 11.79 19.05", "N 0.00 13.29 19.25", "Ti -1.50 14.78 19.44", "N 0.00 16.26 19.67", "Ti -1.50 17.75 19.85", "N 1.50 2.63 20.07", "Ti 0.00 4.11 20.27", "N 1.50 5.60 20.50", "Ti 0.00 7.09 20.65", "N -1.50 8.57 20.85", "Ti 0.00 10.05 21.01", "N -1.50 11.53 21.18", "Ti 0.00 13.01 21.37", "N -1.50 14.50 21.52", "Ti 0.00 15.99 21.75", "N -1.50 17.47 21.95", "Ti 0.00 18.95 22.18", "N 0.00 3.84 22.35", "Ti 1.50 5.32 22.59", "N 0.00 6.81 22.77", "Ti -1.50 8.31 22.98", "N 0.00 9.78 23.13", "Ti -1.50 11.26 23.29", "N 0.00 12.75 23.45", "Ti -1.50 14.24 23.61", "N 0.00 15.72 23.84", "Ti -1.50 17.18 24.07", "N 0.00 18.68 24.28", "Ti 0.00 3.64 24.44", "N -1.50 5.05 24.69", "Ti 0.00 6.52 24.83", "N -1.50 8.01 25.08", "Ti 0.00 9.48 25.26", "N -1.50 11.01 25.41", "Ti 0.00 12.59 25.54", "N -1.50 13.99 25.70", "Ti 0.00 15.41 25.86", "N -1.50 16.90 26.21", "Ti 0.00 18.43 26.26", "N -1.50 19.85 26.50", "Ti -1.50 4.57 26.86", "Ti -1.50 7.79 27.16", "N 0.00 9.35 27.34", "Ti -1.50 10.86 27.40", "N 0.00 12.16 27.54"]}, "notes_on_the_results": {"doubts": ["In r²SCAN, PBEsol and RPBE the cleaved cell is spin-polarised."]}, "run_times": ["search for the boundary's low forms, on the learned potential NEP89 (in LAMMPS) and the learned potential PET-MAD, 2 runs: 1,381 to 1,410 s each on 16 vCPUs (AMD EPYC).", "r²SCAN relaxation of the bulk, in our DFT code (2 atoms): 16 s on 16 vCPUs (AMD EPYC).", "r²SCAN relaxation of one form of the boundary, with single points of it and of the perfect crystal, in our DFT code, 3 runs (140 to 142 atoms): 231 to 1,718 s each on 32 vCPUs (AMD EPYC, Intel Xeon).", "r²SCAN single points of the bicrystal and the perfect crystal, in our DFT code, 3 runs (140 to 142 atoms): 3,286 to 6,259 s each on 32 vCPUs (AMD EPYC, Intel Xeon).", "search for the weakest cut, on the learned potential PET-MAD, 2 runs (140 to 280 atoms): 93 to 241 s each on 16 vCPUs (Intel Xeon).", "r²SCAN relaxation and single point of the cleaved cell, in our DFT code, 2 runs (140 atoms): 6,994 to 8,881 s each on 32 vCPUs (Intel Xeon).", "search for the weakest cut, by annealing on broken bonds and then on the learned potential PET-MAD, 2 runs (140 to 280 atoms): 191 to 715 s each on 16 vCPUs (Intel Xeon).", "r²SCAN relaxation and single point of the cleaved cell, in our DFT code (280 atoms): 631 s on one H100.", "PBEsol relaxation of the bulk, in our DFT code (2 atoms): 14 s on 16 vCPUs (AMD EPYC).", "PBEsol single points of the bicrystal and the perfect crystal, in our DFT code (140 atoms): 2,084 s on 32 vCPUs (Intel Xeon).", "PBEsol single point of the cleaved cell, in our DFT code (280 atoms): 161 s on one H100.", "RPBE relaxation of the bulk, in our DFT code (2 atoms): 17 s on 16 vCPUs (AMD EPYC).", "RPBE single points of the bicrystal and the perfect crystal, in our DFT code (140 atoms): 1,401 s on 32 vCPUs (AMD EPYC).", "RPBE single point of the cleaved cell, in our DFT code (280 atoms): 135 s on one H100.", "search for the perfect crystal's weakest flat cut, on the learned potential PET-MAD (74 atoms): 56 s on 8 vCPUs (AMD EPYC).", "r²SCAN relaxation and single point of the cleaved cell, in our DFT code, 2 runs (74 atoms): 3,853 to 8,630 s each on 16 vCPUs (Intel Xeon)."]}